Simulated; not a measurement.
{"property": "binding of a point defect to a dislocation", "host": "Ir", "host_structure": "fcc", "dislocation": "1/2⟨110⟩ edge dislocation", "burgers_vector": "1/2⟨110⟩, 2.71 Å long", "line": "⟨112⟩", "glide_plane": "{111}", "defect": "S in place of Ir", "series": ["Substitutes for Ir, and its vacancy, at the 1/2⟨110⟩ edge dislocation in Ir, by defect", "S in place of Ir at the dislocations of Ir, by dislocation", "Substitutional S at the 1/2⟨110⟩ edge dislocation in fcc elements, by host"], "definition": "The defect's energy in the perfect crystal less that at its best place found at the core, each over the same cell without it, so that a positive value means attraction. The defect is defined by the atoms added and removed, and may take any shape.", "cell": "A periodic cell of 744 atoms, 9.4 Å long along the line, has two straight dislocations of opposite sign. Each lies 24 Å from the nearest other, and the cell was strained to cancel its mean normal stresses across the line, which leaves shear stresses of up to 1.7 GPa. Like dislocations repeat every 42 Å on a glide plane, which makes a split or spread core narrower than a lone one. One dislocation takes the defect.", "method": "Plane-wave PAW DFT in our DFT code, at 0 K, with no vibrations or spin–orbit coupling. Every run has a cutoff of 330 eV (the middle of its fade, and below the program's default for many elements), with our DFT code's larger frozen core for Ir, and Gaussian smearing of 0.25 eV. PBEsol relaxed the structures, at its own lattice. The values in r²SCAN and RPBE are single points on those, scaled to each one's own volume. Each supercell's energy follows our DFT code's search for lower electronic states, magnetic ones included. The reference is a perfect supercell of 288 atoms with the same length along the line. Forces are under 0.02 eV/Å, with the atoms over 11 Å across the line from the defect held, on a 1×1×2 k-mesh that is shifted by a quarter step. Half-shifted meshes of 2×2×7 and 3×3×7 in the two cells, run from the same moments with no new search, change PBEsol's binding by -0.09 eV, which is added to each method's value. They also decide between places within 0.08 eV.", "search": "At the core the learned potential PET-MAD made 47 relaxations, from unlike sites and from random leaps. DFT relaxed 6 structures: the lowest of those and some sites picked for their strain or bonding. The perfect crystal was searched likewise, with 3 in DFT.", "known_errors": "This kind of calculation narrowly missed its check against measurements. r²SCAN gave 9 of 13 bindings within a factor of 1.5 (median error 18%), while H in Al, N in Fe, O in Ta and Ag in Al were 36 to 70% too weak. Differences between like cases had 13 of 16 signs right, but a median error of 53%, where 50% was allowed. That covers only the hosts Al, Fe, Ni, Cu, Ag, Ta and W. In a test with embedded-atom potentials, this cell bound a vacancy 16% more strongly in Al and 26% more strongly in Cu than a cell over twice as wide. In 5 DFT repeats, a line at least half as long again changed the binding by 0.015 eV (3%) on average. In 11 random cases, a search twice as wide and from another seed changed none by over 0.03 eV (3%). On nine bindings in Al, Cu, Mo and W, eight of them in smaller cells, r²SCAN in VASP differed by 0.012 eV (2%) on average, and by at most 0.035 eV (9%). On 27 in Al, Nb and Ta it differed by 0.029 eV (4%) on average, and most for Fe, whose moments differed too: by 0.12 eV (14%) in Ta, and by 0.23 eV in Nb, where our DFT code found no binding. In 58 tests of r²SCAN, PBEsol and RPBE on small cells, these settings gave forces within 0.5% of those at 600 eV with the default cores.", "binding_energy_eV": {"PBEsol": 2.98, "r²SCAN": 3.79, "RPBE": 3.1}, "agreement": "All find attraction. They span 0.81 eV, or 25% of their mean size.", "by_place": {"about": "PBEsol's binding at each unlike place that it relaxed, on the relaxations' mesh, plus the finer meshes' change of the best place's binding. So the other rows can be 0.1 eV off.", "columns": ["x from the core's middle (Å)", "y", "the clean site's volume (% over the crystal's)", "nearest atoms", "binding (eV)"], "rows": [[-0.2, 2.1, 5.8, "4 Ir at 2.24–2.26 Å", 2.98], [-0.2, 1.6, 5.8, "5 Ir at 2.25–2.39 Å", 2.66], [-3.0, 2.0, 8.3, "4 Ir at 2.27–2.59 Å", 1.62], [-3.9, -0.4, -2.1, "6 Ir at 2.25–2.73 Å", 1.15], [3.6, -2.7, -3.4, "7 Ir at 2.30–2.80 Å", 0.21], [18.6, 0.0, 0.0, "8 Ir at 2.35–2.84 Å", 0.04, "between the dislocations"]]}, "structures_in_PBEsol": {"about": "Of the main states. Atoms are given in Å from the guest, with z along the line, and at the core y normal to {111}. The crystal's nearest neighbours are 2.71 Å apart. A Löwdin charge depends on its basis, and suits only a comparison of the two places.", "clean_core": {"atoms_unlike_the_crystal's_by_common_neighbour_analysis_in_4.69_ang_of_line": {"hcp": 8, "other": 9}}, "at_the_core": {"ang_from_the_core's_middle": 2.1, "side": "away from the extra half-plane (stretched)", "clean_site's_Voronoi_volume_percent_over_the_crystal's": 5.8, "nearest_atoms": "4 Ir at 2.24–2.26 Å", "ang_off_its_site": 0.86, "host_atoms_that_moved_over_0.3_bonds": 1, "Lowdin_charge_e": 0.15, "moment_added_to_the_cell_muB": 0.0, "atoms": ["S 0.00 0.00 0.00", "Ir 0.00 -2.09 -0.80", "Ir 0.00 0.99 -2.02", "Ir -1.76 1.11 0.89", "Ir 1.77 1.10 0.89", "Ir 1.97 -0.91 -2.36", "Ir -1.97 -0.90 -2.36", "Ir -1.50 -0.86 2.80", "Ir 1.51 -0.88 2.79", "Ir 0.02 1.25 3.16", "Ir -3.41 -0.86 0.00", "Ir 3.40 -0.88 0.01", "Ir -1.25 -3.11 1.44", "Ir 1.25 -3.12 1.44", "Ir 0.01 3.36 1.52", "Ir -1.41 3.35 -0.83", "Ir 1.42 3.34 -0.83", "Ir -3.13 1.34 -1.56", "Ir 3.14 1.32 -1.55", "Ir -2.41 -3.12 -0.88", "Ir 2.41 -3.13 -0.88"]}, "in_the_perfect_crystal": {"nearest_atoms": "8 Ir at 2.36–2.81 Å", "ang_off_its_site": 0.56, "host_atoms_that_moved_over_0.3_bonds": 0, "Lowdin_charge_e": 0.05, "moment_added_to_the_cell_muB": 0.0, "atoms": ["S 0.00 0.00 0.00", "Ir 0.40 -1.90 1.35", "Ir -0.97 -1.89 -1.03", "Ir -0.97 0.34 2.13", "Ir -2.34 0.34 -0.24", "Ir 1.77 0.35 2.12", "Ir 1.78 -1.88 -1.03", "Ir -0.96 0.35 -2.61", "Ir -0.96 2.58 0.55", "Ir 3.11 0.34 -0.24", "Ir 1.75 0.34 -2.58", "Ir 1.75 2.55 0.55", "Ir 0.40 2.55 -1.80", "Ir -2.33 -1.89 1.34", "Ir 3.10 -1.86 1.32", "Ir 0.40 -1.86 -3.35", "Ir 0.40 2.54 2.88", "Ir -2.30 2.54 -1.79"]}}, "run_times": ["PBEsol relaxation of the host alone in the dipole's cell, with a search for lower electronic states, in our DFT code (744 atoms): 332 s on one H200.", "a search of a defect's sites and shapes, with the learned potential PET-MAD, 2 runs (288 to 744 atoms): 233 to 446 s each on 16 vCPUs (AMD EPYC).", "PBEsol relaxation of the defect in the dipole's cell, with a search for lower electronic states, in our DFT code, 6 runs (744 atoms): 309 to 371 s each on one H100.", "PBEsol relaxation of the host after the guest has left, in the dipole's cell, with a search for lower electronic states, in our DFT code (744 atoms): 352 s on one H100.", "PBEsol single point of the host alone in the dipole's cell, on a finer mesh, in our DFT code (744 atoms): 432 s on one H100.", "PBEsol single point of the defect in the dipole's cell, on a finer mesh, in our DFT code (744 atoms): 842 s on one H100.", "r²SCAN single point of the defect in the dipole's cell, with a search for lower electronic states, in our DFT code (744 atoms): 455 s on one H100.", "r²SCAN single point of the host alone in the dipole's cell, with a search for lower electronic states, in our DFT code (744 atoms): 437 s on one H100.", "RPBE single point of the defect in the dipole's cell, with a search for lower electronic states, in our DFT code (744 atoms): 273 s on one H100.", "RPBE single point of the host alone in the dipole's cell, with a search for lower electronic states, in our DFT code (744 atoms): 259 s on one H100.", "PBEsol relaxation of the host alone in the perfect supercell, with a search for lower electronic states, in our DFT code (288 atoms): 1,248 s on 16 vCPUs (AMD EPYC).", "PBEsol relaxation of the defect in the perfect supercell, with a search for lower electronic states, in our DFT code, 3 runs (288 atoms): 1,882 to 4,216 s each on 16 vCPUs (Intel Xeon).", "PBEsol single point of the host alone in the perfect supercell, on a finer mesh, in our DFT code (288 atoms): 49 s on one H200.", "PBEsol single point of the defect in the perfect supercell, on a finer mesh, in our DFT code, 2 runs (288 atoms): 50 to 62 s each on one H100.", "r²SCAN single point of the defect in the perfect supercell, with a search for lower electronic states, in our DFT code (288 atoms): 59 s on one H100.", "r²SCAN single point of the host alone in the perfect supercell, with a search for lower electronic states, in our DFT code (288 atoms): 2,017 s on 16 vCPUs (AMD EPYC).", "RPBE single point of the defect in the perfect supercell, with a search for lower electronic states, in our DFT code (288 atoms): 34 s on one H100.", "RPBE single point of the host alone in the perfect supercell, with a search for lower electronic states, in our DFT code (288 atoms): 1,355 s on 16 vCPUs (AMD EPYC)."]}